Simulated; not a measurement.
{"material": "Fd-3m C(100) on P2₁ HfZrO₄(001) [ferroelectric hafnia (100)]", "family": "junctions of semiconductors and insulators", "design": {"substrate": "HfZrO4 P2_1", "film": "C", "fit": 1}, "method": "One abrupt interface between two stoichiometric slabs in vacuum, at 0 K, with the film strained to the substrate. Indices are on the axes of each space group's standard setting. Each crystal was relaxed beforehand in r²SCAN+rVV10 in VASP. The learned potential PET-MAD ranked its faces and endings, and with D3 chose the arrangement, and but for magnetic metals and some other magnets set the film's thinning and inner displacements and each slab's far face, which DFT holds as they are. r²SCAN+rVV10 in our DFT code (PAW, 480 eV, dipole correction) relaxed up to 6 Å on each side of the interface, and the same atoms of each slab alone, for up to three pairs of endings. The values are those of the pair with the highest work of separation less the cost of its two cuts, which is the potential's less what the bare slabs gain in DFT. Band edges are those of the unstrained bulk crystals in HSE06, plus any spin–orbit shift from r²SCAN in VASP, lined up by the atoms' potentials in each slab's middle, and followed to the interface along any field there.", "check_against_measurements": {"summary": "The valence offsets were compared with published measurements on 103 pairs, whatever face was measured, and the conduction offsets on 40, many of them derived from measured gaps. They were 0.91 and 0.93 eV off (root mean square). Half of the valence offsets were within 0.38 eV, but 19 missed by over 1 eV, and the worst by 3.9 eV. Sorted afterwards, those with a face that is said to be made neutral by a partly filled plane, or with a warning of a field, did no better than predicting no change, and those with a gap of over 6 eV were about 1.2 eV off. The work and the dipole are unchecked. About a fifth of the library was added after this comparison: most of its magnets, ordered alloys and semimetals, every crystal of over 24 atoms, and those with Pr, Nd or a noble gas.", "properties": {"valence offset": {"bar": "missed, with a mean error in a change of 0.92 eV, against a bar of 0.35 and 1.76 for predicting no change", "least_change_taken_as_resolved": "0.95 eV"}, "conduction offset": {"bar": "missed, with a mean error in a change of 0.70 eV, against a bar of 0.35 and 1.42 for predicting no change", "least_change_taken_as_resolved": "0.95 eV"}}}, "known_limit": "Our DFT code often warns that a k-mesh, which is shifted off Γ, lacks the crystal's symmetry. For 107 bulk crystals with that warning, the HSE06 gaps were within 0.1 eV of VASP's. Its effect on the slabs is untested.", "warnings": ["Under this face, HfZrO₄'s ordered cell has planes with unlike shares of Hf and Zr, where a random alloy's are alike. So its bare levels and the values belong to this ordering and ending, and needn't be the alloy's.", "HfZrO₄ is a small ordered cell, which stands for a crystal whose mixed atoms are usually disordered. Its gap and band edges may differ from a random one's by a few tenths of an eV.", "Nothing tests how far the two crystals would react in time, or whether this interface could be grown. Other faces, endings or oxygen contents can give very different values."], "caution": "Some of these results are doubtful; see the notes after them.", "substrate": {"formula": "HfZrO4", "space_group": "P2_1", "lattice_lengths_A": [5.039, 5.06, 5.247], "face": "(001)", "cells_in_the_ending": 1, "outer_planes_before_relaxing": "O, O at 0.5 Å, Hf at 1.0 Å, Hf at 1.4 Å (the cut goes through a plane of O₂, and leaves it partly filled, with O)", "on_the_relaxed_bare_face": "each element's outermost atom lies at a depth of 0.0 Å for O, 0.9 Å for Hf and 3.5 Å for Zr", "hse06_gap_eV": 5.72, "r2scan_rvv10_gap_without_spin_orbit_coupling_eV": 4.6, "spin_orbit_coupling_included": true, "bare_ionisation_energy_eV": 8.74, "bare_electron_affinity_eV": 3.02}, "film": {"formula": "C", "space_group": "Fd-3m", "lattice_lengths_A": [3.559, 3.559, 3.559], "face": "(100)", "cells_in_the_ending": 1, "outer_planes_before_relaxing": "C, C at 0.9 Å, C at 1.8 Å, C at 2.7 Å", "note": "The lattice lengths are the unstrained crystal's, and the bare levels the strained film's.", "hse06_gap_eV": 5.3, "r2scan_rvv10_gap_without_spin_orbit_coupling_eV": 4.34, "spin_orbit_coupling_included": false, "bare_ionisation_energy_eV": 6.7, "bare_electron_affinity_eV": 1.4}, "fit": "4 cells of C(100) on 1 of HfZrO₄(001), with [01-1] along [100], in 25.5 Å² and 120 atoms; the film is strained by +0.5% and +0.1% in the plane and +0.0% along its normal", "values": {"valence_offset_eV": 3.48, "conduction_offset_eV": 3.07, "work_of_separation_J_per_m2": 2.91, "shortest_distance_across_A": 1.43, "interface_dipole_eV": 1.44, "alignment": "staggered (type II), with the lower conduction edge in HfZrO₄ and the higher valence edge in C"}, "standard_errors": {"work_of_separation_J_per_m2": 0.02, "valence_offset_eV": 0.02, "conduction_offset_eV": 0.02, "interface_dipole_eV": 0.06}, "definitions": {"valence_offset_eV": "The film's valence edge less the substrate's.", "conduction_offset_eV": "The film's conduction edge less the substrate's.", "work_of_separation_J_per_m2": "The energy to part the interface into two relaxed slabs, with the film still strained.", "shortest_distance_across_A": "The shortest distance between an atom of the substrate and one of the film.", "interface_dipole_eV": "How far joining raises the film's levels against the substrate's, from where a common vacuum level puts them.", "standard_errors": "Rough allowances for tied endings, a field in a slab, charge in r²SCAN's bands or a semimetal's gap on the k-mesh. They aren't statistical, and leave out the method's own error."}, "search": ["the learned potential PET-MAD, with D3's dispersion, relaxed 32 placings of 2 pairs of endings, and has a work of separation of 2.57 J/m² for this one", "HfZrO₄ ends, before relaxing and in one cell of its face, in O, O at 0.5 Å, Hf at 1.0 Å, Hf at 1.4 Å (the cut goes through a plane of O₂, and leaves it partly filled, with O)", "C ends, before relaxing and in one cell of its face, in C, C at 0.9 Å, C at 1.8 Å, C at 2.7 Å", "HfZrO₄'s indices are on its ordered cell's axes, and its (001) is the (100) face of its parent ferroelectric hafnia", "the far face of C, away from the interface, is capped with hydrogen, which the count of atoms includes"], "other_endings": ["in the same DFT with HfZrO₄ ending in O, O at 0.5 Å, Zr at 1.1 Å, Zr at 1.4 Å (the cut goes through a plane of O₂, and leaves it partly filled, with O), which ranks 0.04 J/m² behind: valence offset +3.43 eV, conduction offset +3.02 eV, dipole +1.56 eV and work of separation 2.86 J/m², with a bare ionisation energy of 8.58 eV for HfZrO₄ and C–O nearest across (its joined cell's furthest atom, of O, moved 0.67 Å; less sure, for states deep in a bare slab's gap)", "another pair of endings ties with the first, in this ranking or in the potential's alone, so its values could have come first"], "bonding": "shortest distance across 1.43 Å (C–O, the film's atom first); contacts within 1.17 times their covalent radii and 0.7 Å of both atoms' shortest: C–O 7.8 per nm² at 1.43–1.45 Å, C–Hf 7.8 per nm² at 2.27–2.40 Å", "structure": {"cell_A": [[5.039, 0.0, 0.0], [0.0, 5.06, 0.0], [0.0, 0.0, 50.4]], "symbols": "O O Zr Zr O O O O Hf Hf O O O O Zr Zr O O O O Hf Hf O O O O Zr Zr O O O O Hf Hf O O O O Zr Zr O O O O Hf Hf O O C C C C C C C C C C C C C C C C H H C C C C C C C C C C C C C C C C H H C C C C C C C C C C C C C C C C H H C C C C C C C C C C C C C C C C H H", "substrate_atoms": 48, "positions_from_the_learned_potential_A": [[5.01, 1.25, 7.3], [2.55, 3.94, 7.48], [3.82, 2.53, 8.26], [1.22, 0.05, 8.41], [2.29, 1.61, 9.11], [4.96, 3.79, 9.39], [4.92, 1.27, 9.91], [2.31, 4.19, 10.23], [1.2, 2.53, 10.84], [3.86, 0.02, 11.16], [2.83, 1.75, 11.73], [0.19, 3.79, 12.14], [0.18, 1.27, 12.46], [2.89, 4.36, 12.95], [3.86, 2.51, 13.48], [1.18, 5.04, 13.81], [2.14, 1.83, 14.34], [4.84, 3.78, 14.88], [4.83, 1.25, 15.05], [2.17, 4.34, 15.58], [1.16, 2.52, 16.1], [3.87, 5.05, 16.43], [2.86, 1.8, 16.95], [0.2, 3.78, 17.48], [0.19, 1.25, 17.65], [2.9, 4.36, 18.19], [3.86, 2.51, 18.72], [1.18, 5.04, 19.05], [2.14, 1.83, 19.58], [4.84, 3.78, 20.13], [4.83, 1.25, 20.3], [2.17, 4.34, 20.82], [1.16, 2.52, 21.34], [3.87, 5.05, 21.68], [2.86, 1.8, 22.2], [0.2, 3.79, 22.73], [0.2, 1.28, 22.96], [2.86, 4.29, 23.4], [3.84, 2.52, 23.97], [1.18, 5.02, 24.27], [2.41, 1.52, 25.09], [4.85, 3.81, 25.32], [4.99, 1.32, 25.6], [2.26, 4.08, 25.89], [1.1, 2.6, 26.69], [3.68, 0.11, 26.66], [2.99, 2.0, 27.54], [0.35, 4.36, 27.65], [0.53, 3.45, 42.08], [4.31, 3.3, 41.25], [4.31, 2.04, 40.35], [0.53, 2.04, 39.47], [0.53, 3.3, 38.58], [4.3, 3.3, 37.69], [4.3, 2.04, 36.8], [0.53, 2.04, 35.92], [0.53, 3.3, 35.03], [4.3, 3.3, 34.14], [4.3, 2.04, 33.25], [0.53, 2.05, 32.36], [0.53, 3.3, 31.42], [4.31, 3.31, 30.5], [4.32, 1.95, 29.66], [0.54, 1.6, 28.81], [0.52, 4.46, 42.33], [0.53, 3.05, 43.1], [3.05, 3.45, 42.08], [1.79, 3.3, 41.25], [1.79, 2.04, 40.35], [3.05, 2.04, 39.47], [3.05, 3.3, 38.58], [1.79, 3.3, 37.69], [1.79, 2.04, 36.8], [3.04, 2.04, 35.92], [3.04, 3.3, 35.03], [1.79, 3.3, 34.14], [1.79, 2.04, 33.25], [3.04, 2.05, 32.36], [3.05, 3.3, 31.42], [1.79, 3.29, 30.49], [1.77, 1.93, 29.68], [3.04, 1.56, 28.9], [3.04, 4.46, 42.33], [3.05, 3.05, 43.1], [0.53, 0.92, 42.08], [4.31, 0.77, 41.25], [4.31, 4.57, 40.35], [0.53, 4.57, 39.47], [0.53, 0.77, 38.58], [4.3, 0.77, 37.69], [4.3, 4.57, 36.8], [0.53, 4.57, 35.92], [0.53, 0.77, 35.03], [4.3, 0.77, 34.14], [4.3, 4.57, 33.25], [0.53, 4.56, 32.36], [0.53, 0.78, 31.53], [4.31, 0.79, 30.68], [4.3, 4.67, 29.72], [0.51, 5.0, 28.9], [0.52, 1.93, 42.33], [0.53, 0.52, 43.1], [3.05, 0.92, 42.08], [1.79, 0.77, 41.25], [1.79, 4.57, 40.35], [3.05, 4.57, 39.47], [3.05, 0.77, 38.58], [1.79, 0.77, 37.69], [1.79, 4.57, 36.8], [3.04, 4.57, 35.92], [3.04, 0.77, 35.03], [1.79, 0.77, 34.14], [1.79, 4.57, 33.25], [3.05, 4.56, 32.36], [3.04, 0.77, 31.52], [1.78, 0.77, 30.67], [1.8, 4.65, 29.67], [3.07, 5.01, 28.87], [3.04, 1.93, 42.33], [3.05, 0.52, 43.1]], "relaxed_positions_A": [[5.01, 1.25, 7.3], [2.55, 3.94, 7.48], [3.82, 2.53, 8.26], [1.22, 0.05, 8.41], [2.29, 1.61, 9.11], [4.96, 3.79, 9.39], [4.92, 1.27, 9.91], [2.31, 4.19, 10.23], [1.2, 2.53, 10.84], [3.86, 0.02, 11.16], [2.83, 1.75, 11.73], [0.19, 3.79, 12.14], [0.18, 1.27, 12.46], [2.89, 4.36, 12.95], [3.86, 2.51, 13.48], [1.18, 5.04, 13.81], [2.14, 1.83, 14.34], [4.84, 3.78, 14.88], [4.83, 1.25, 15.05], [2.17, 4.34, 15.58], [1.16, 2.52, 16.1], [3.87, 5.05, 16.43], [2.86, 1.8, 16.95], [0.2, 3.78, 17.48], [0.19, 1.25, 17.65], [2.9, 4.36, 18.19], [3.86, 2.51, 18.72], [1.18, 5.04, 19.05], [2.14, 1.83, 19.58], [4.84, 3.78, 20.13], [4.83, 1.25, 20.3], [2.17, 4.34, 20.82], [1.16, 2.52, 21.34], [3.87, 5.05, 21.68], [2.86, 1.8, 22.2], [0.21, 3.8, 22.7], [0.2, 1.28, 22.94], [2.87, 4.3, 23.38], [3.85, 2.53, 24.0], [1.2, 5.04, 24.29], [2.41, 1.54, 25.05], [4.87, 3.82, 25.3], [5.01, 1.32, 25.6], [2.29, 4.09, 25.88], [1.11, 2.61, 26.71], [3.69, 0.1, 26.69], [2.96, 1.96, 27.52], [0.34, 4.33, 27.65], [0.52, 3.44, 42.1], [4.3, 3.28, 41.26], [4.3, 2.02, 40.36], [0.52, 2.02, 39.48], [0.52, 3.29, 38.59], [4.3, 3.29, 37.71], [4.3, 2.02, 36.82], [0.52, 2.02, 35.93], [0.52, 3.29, 35.04], [4.3, 3.29, 34.15], [4.3, 2.02, 33.26], [0.52, 2.03, 32.38], [0.52, 3.29, 31.43], [4.3, 3.29, 30.51], [4.31, 1.94, 29.67], [0.53, 1.58, 28.8], [0.52, 4.44, 42.35], [0.53, 3.04, 43.11], [3.04, 3.44, 42.1], [1.78, 3.28, 41.26], [1.78, 2.02, 40.36], [3.04, 2.02, 39.48], [3.04, 3.29, 38.59], [1.78, 3.29, 37.71], [1.78, 2.02, 36.82], [3.04, 2.02, 35.93], [3.04, 3.29, 35.04], [1.78, 3.29, 34.15], [1.78, 2.02, 33.26], [3.04, 2.03, 32.37], [3.04, 3.28, 31.43], [1.78, 3.28, 30.5], [1.77, 1.92, 29.69], [3.03, 1.55, 28.91], [3.04, 4.44, 42.35], [3.05, 3.04, 43.11], [0.52, 0.91, 42.1], [4.3, 0.75, 41.26], [4.3, 4.55, 40.36], [0.52, 4.55, 39.48], [0.52, 0.76, 38.59], [4.3, 0.76, 37.71], [4.3, 4.55, 36.82], [0.52, 4.55, 35.93], [0.52, 0.76, 35.04], [4.3, 0.76, 34.15], [4.3, 4.55, 33.26], [0.52, 4.54, 32.37], [0.52, 0.76, 31.54], [4.31, 0.77, 30.69], [4.3, 4.65, 29.73], [0.51, 4.97, 28.92], [0.52, 1.91, 42.35], [0.53, 0.51, 43.11], [3.04, 0.91, 42.1], [1.78, 0.75, 41.26], [1.78, 4.55, 40.36], [3.04, 4.55, 39.48], [3.04, 0.76, 38.59], [1.78, 0.76, 37.71], [1.78, 4.55, 36.82], [3.04, 4.55, 35.93], [3.04, 0.76, 35.04], [1.78, 0.76, 34.15], [1.78, 4.55, 33.26], [3.04, 4.54, 32.37], [3.04, 0.76, 31.54], [1.78, 0.75, 30.68], [1.79, 4.63, 29.68], [3.07, 4.98, 28.87], [3.04, 1.91, 42.35], [3.05, 0.51, 43.11]], "largest_force_eV_per_A": 0.193}, "notes_on_the_results": {"warnings": ["HfZrO₄'s bare levels, and so the dipole, are those of its partly filled plane, and may be far from a real surface's. So may the line-up, where the crystals hardly bond.", "Alone, the slab of C has states deep in its gap, as a face that isn't fully reconstructed does. Its bare levels, the dipole and the work may therefore be far from a real surface's, and so may the line-up where the crystals hardly bond."]}, "run_times": ["structure search with the learned potential PET-MAD and D3 (120 atoms): 370 s on 16 vCPUs (AMD EPYC).", "r²SCAN+rVV10 potentials and edges of a bulk crystal in our DFT code, 2 runs (2 to 12 atoms): 7 to 9 s each on 16 vCPUs (AMD EPYC).", "HSE06 band edges of a bulk crystal in our DFT code, 2 runs (2 to 12 atoms): 4 to 15 s each on 16 vCPUs (AMD EPYC, Intel Xeon).", "r²SCAN+rVV10 relaxation of a slab in our DFT code, 6 runs (48 to 120 atoms): 61 to 755 s each on 16 vCPUs (AMD EPYC).", "r²SCAN+rVV10 single point of a slab in our DFT code, 5 runs (48 to 120 atoms): 10 to 53 s each on 16 vCPUs (AMD EPYC)."]}